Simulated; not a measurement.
{"formula": "FeAl2S4", "space_group": "Fd-3m", "property": "Bader charges", "method": {"name": "r²SCAN, with Bader's analysis of the density", "program": "our DFT code", "known_error": "In our tests on over 100 crystals, our DFT code's and VASP's mean charges of an element differed by 0.01 e in the median, and by about 0.3 e at most, in perchlorates, where our DFT code's match a calculation with all the electrons."}, "notes": ["A Bader charge is not an oxidation state: in a salt it's usually smaller, and in an alloy it also counts how the atoms share the space.", "Our own script averages the atoms' charges, and gives any maximum of the density on a bond between two like atoms of a non-metal or metalloid to those atoms.", "The remaining notes are on the crystal's structure and ground state.", "r²SCAN can choose the wrong magnetic order, or give one to a crystal that really has none."], "caution": "The crystal's structure or ground state is in some doubt; see the notes after the results.", "structure": {"origin_choice": 2, "cell": {"a": 10.025}, "sites": [["Fe", "8a", 0.125, 0.125, 0.125], ["Al", "16d", 0.5, 0.5, 0.5], ["S", "32e", 0.2591, 0.2591, 0.2591]], "relaxed_in": "r²SCAN", "starting_structure": "a guess, made by putting other elements into another crystal's structure, and relaxing or resizing it with learned potentials"}, "values": {"mean_charges_e": {"Fe": 1.1, "Al": 2.37, "S": -1.46}, "mean_basin_volumes_Å3": {"Fe": 13.4, "Al": 4.6, "S": 25.8}}, "ground_state": {"method": "r²SCAN", "program": "our DFT code", "energy_above_hull_meV_per_atom": 0, "magnetic_order": "antiferromagnetic"}, "notes_on_the_results": {"notes": ["The remaining notes are on the crystal's structure and ground state.", "In its magnetic order, a distortion strains the crystal by up to 0.5%, which is averaged out in the structure that is given.", "Without a U, the gap in r²SCAN of a compound with moments on an open d shell can be several times too narrow."]}, "run_times": {"this_property": ["Our DFT code, r²SCAN single point with Bader charges, with its SCF unconverged (28 atoms, 72 k-points, spin-polarised): 13 min on 4 vCPUs (Intel Xeon).", "Our DFT code, r²SCAN single point with Bader charges (28 atoms, 72 k-points, spin-polarised): 6.3 min on 16 vCPUs (Intel Xeon).", "Together these used 2.5 vCPU-hours."]}}